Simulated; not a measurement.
{"material": "amorphous Mg₅₄Al₃₆Si₁₀ oxide", "family": "silicate, aluminate and oxynitride glasses", "design": {"Al": 36, "Mg": 54, "Sr": 0, "La": 0, "Y": 0, "Sc": 0, "Ta": 0, "Ti": 0, "nitrogen": 0}, "nominal_atomic_percent": {"Mg": 23.68, "Al": 15.79, "Si": 4.39, "O": 56.14}, "method": "One small cell of this glass, which a learned potential quenched from the melt. r²SCAN in the DFT code relaxed the atoms without spin, in a cell whose volume the potential had set, and HSE06 was run on the result. A gap lies between a cell's highest filled and lowest empty levels at Γ, so tail and defect states count. The formation energy is from the elements' crystals and O₂ and N₂ molecules, with no correction. The quench is many orders of magnitude faster than any real melt's, and the glass has no hydrogen or pores, so a deposited film may be denser or lighter. This composition may crystallise or unmix when it is really melted.", "check_against_measurements": "None of these values has been checked against measurements.", "atoms_in_the_cell": {"Al": 12, "Mg": 19, "O": 45, "Si": 4}, "shows_crystalline_order": false, "formation_energy_ev_per_atom": -2.97, "r2scan_gap_ev": 3.796, "hse06_gap_ev": 4.831, "relaxation": {"converged": true, "steps": 5, "energy_change_ev": -0.057, "largest_force_left_ev_per_angstrom": 0.047}, "structure_from_the_learned_potential": {"cubic_cell_side_angstrom": 9.807, "positions_angstrom": {"Al": [[0.346, 8.532, 2.865], [4.872, 2.107, 0.581], [2.224, 4.624, 7.598], [8.515, 8.572, 0.355], [5.238, 5.217, 4.108], [7.122, 7.32, 2.972], [0.474, 4.307, 5.207], [4.007, 5.124, 0.16], [6.863, 6.468, 9.461], [7.362, 5.675, 6.431], [6.959, 8.564, 7.512], [5.061, 1.943, 3.741]], "Mg": [[9.048, 4.22, 8.991], [2.305, 6.695, 4.899], [6.911, 4.182, 1.762], [0.719, 6.326, 0.45], [8.66, 1.617, 4.136], [6.238, 3.422, 8.045], [2.871, 4.342, 2.568], [7.915, 1.436, 9.388], [9.584, 6.578, 7.466], [3.609, 1.629, 7.153], [1.804, 1.121, 4.637], [4.609, 6.611, 7.134], [9.696, 1.735, 7.073], [4.752, 9.103, 4.972], [5.701, 9.236, 1.731], [1.861, 2.576, 9.679], [8.999, 8.546, 5.429], [3.244, 7.326, 2.312], [0.276, 1.189, 1.49]], "O": [[7.856, 7.393, 6.5], [8.626, 6.964, 9.196], [8.476, 3.066, 2.758], [4.189, 0.911, 9.184], [2.679, 5.834, 1.115], [3.907, 8.668, 1.043], [5.727, 5.55, 5.804], [9.138, 4.897, 1.108], [8.417, 0.528, 5.845], [7.941, 9.425, 8.635], [8.337, 0.357, 1.209], [1.834, 7.947, 3.526], [0.445, 2.555, 5.27], [7.296, 5.061, 8.141], [7.045, 7.731, 1.184], [1.987, 0.448, 6.554], [5.75, 8.321, 3.491], [0.862, 5.294, 8.522], [6.016, 9.643, 6.474], [6.71, 5.621, 3.201], [8.678, 7.875, 3.627], [3.801, 1.02, 4.568], [0.858, 7.887, 6.487], [1.931, 0.69, 0.546], [5.197, 1.293, 2.088], [5.887, 7.441, 8.321], [8.949, 5.071, 6.035], [0.291, 8.115, 1.165], [6.626, 1.733, 4.593], [1.896, 5.082, 5.937], [9.677, 2.352, 9.134], [3.721, 5.324, 8.24], [2.581, 8.619, 8.538], [1.201, 3.034, 1.783], [4.73, 3.639, 3.456], [3.457, 7.952, 6.147], [3.714, 5.979, 3.706], [0.395, 0.452, 3.381], [2.314, 2.915, 7.799], [5.372, 2.269, 6.76], [0.706, 4.791, 3.504], [6.446, 2.744, 0.103], [5.713, 5.403, 0.528], [3.692, 3.422, 0.643], [7.694, 2.232, 7.369]], "Si": [[9.755, 3.956, 2.302], [3.109, 9.581, 9.785], [2.195, 8.697, 6.952], [6.765, 1.359, 6.236]]}}, "structure_relaxed_by_dft": {"cubic_cell_side_angstrom": 9.807, "positions_angstrom": {"Al": [[0.347, 8.505, 2.881], [4.88, 2.11, 0.577], [2.221, 4.621, 7.598], [8.51, 8.584, 0.38], [5.234, 5.21, 4.112], [7.12, 7.309, 2.983], [0.476, 4.304, 5.19], [4.008, 5.128, 0.156], [6.862, 6.487, 9.47], [7.372, 5.686, 6.418], [6.958, 8.588, 7.525], [5.058, 1.94, 3.729]], "Mg": [[9.035, 4.217, 8.974], [2.32, 6.681, 4.896], [6.933, 4.18, 1.767], [0.69, 6.328, 0.458], [8.646, 1.593, 4.121], [6.228, 3.435, 8.024], [2.863, 4.34, 2.552], [7.91, 1.438, 9.396], [9.578, 6.598, 7.477], [3.617, 1.636, 7.183], [1.813, 1.093, 4.627], [4.619, 6.618, 7.152], [9.645, 1.742, 7.061], [4.767, 9.115, 4.981], [5.706, 9.228, 1.752], [1.835, 2.575, 9.677], [8.991, 8.561, 5.424], [3.231, 7.327, 2.31], [0.282, 1.146, 1.501]], "O": [[7.863, 7.407, 6.52], [8.631, 6.97, 9.218], [8.482, 3.065, 2.769], [4.212, 0.903, 9.181], [2.671, 5.833, 1.108], [3.906, 8.669, 1.055], [5.724, 5.564, 5.807], [9.128, 4.873, 1.11], [8.413, 0.537, 5.836], [7.959, 9.428, 8.642], [8.325, 0.37, 1.218], [1.83, 7.923, 3.538], [0.459, 2.554, 5.267], [7.298, 5.076, 8.133], [7.046, 7.732, 1.197], [2.045, 0.437, 6.546], [5.754, 8.317, 3.506], [0.857, 5.292, 8.521], [6.01, 9.664, 6.489], [6.708, 5.607, 3.209], [8.681, 7.846, 3.636], [3.801, 0.997, 4.527], [0.874, 7.892, 6.493], [1.927, 0.688, 0.517], [5.214, 1.291, 2.077], [5.883, 7.467, 8.335], [8.954, 5.079, 6.018], [0.286, 8.127, 1.179], [6.62, 1.732, 4.587], [1.899, 5.075, 5.934], [9.663, 2.361, 9.103], [3.721, 5.321, 8.233], [2.595, 8.61, 8.539], [1.194, 3.025, 1.781], [4.712, 3.634, 3.458], [3.466, 7.933, 6.141], [3.718, 5.977, 3.697], [0.386, 0.426, 3.388], [2.333, 2.923, 7.823], [5.345, 2.298, 6.73], [0.719, 4.796, 3.489], [6.445, 2.764, 0.091], [5.713, 5.411, 0.53], [3.693, 3.422, 0.64], [7.674, 2.24, 7.355]], "Si": [[9.754, 3.947, 2.307], [3.128, 9.583, 9.784], [2.216, 8.694, 6.954], [6.748, 1.382, 6.231]]}}, "run_times": ["a learned potential's quench at 7 K/ps in LAMMPS, 4 melts to a run, 4 runs (397 to 401 atoms): 6,391 to 6,519 s each on 4 vCPUs (AMD EPYC).", "a learned potential's quench of 6 small cells in LAMMPS (80 atoms): 380 s on 4 vCPUs (AMD EPYC).", "r²SCAN relaxation, 6 runs (77 to 82 atoms): 17 to 39 s each on 16 vCPUs (Intel Xeon).", "r²SCAN single point, 6 runs (77 to 82 atoms): 7 to 8 s each on 16 vCPUs (Intel Xeon).", "HSE06 single point, 6 runs (77 to 82 atoms): 17 to 25 s each on 16 vCPUs (Intel Xeon)."]}